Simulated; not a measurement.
{"formula": "Pb2TeO6", "space_group": "P-31c", "property": "effective masses", "method": {"name": "r²SCAN without spin–orbit coupling or phonons, as the bare bands' conductivity masses, averaged over each edge's carriers at 300 K", "program": "The DFT code and BoltzTraP2 26.3.1", "known_error": "In our tests against HSE06 with spin–orbit coupling, r²SCAN's mean masses were 8% off for the electrons of 12 semiconductors and 13% off for the holes of nine, which were mostly too light."}, "notes": ["A carrier's mass is the harmonic mean over directions.", "The distance to the next band is the least at one k-point, among the states within 0.1 eV of the edge.", "Spin–orbit coupling on its heavy atoms can change the masses markedly.", "Coordinates of k are in the reciprocal axes of the conventional cell.", "The remaining notes are on the crystal's structure and ground state.", "The gap in r²SCAN is typically 20 to 30% too narrow, by our tests."], "structure": {"cell": {"a": 5.498, "c": 10.56}, "sites": [["Pb", "2b", 0, 0, 0], ["Pb", "2c", "1/3", "2/3", 0.25], ["Te", "2d", "2/3", "1/3", 0.25], ["O", "12i", 0.032, 0.3896, 0.6446]], "relaxed_in": "r²SCAN", "starting_structure": "a guess, made by putting other elements into another crystal's structure, and relaxing or resizing it with learned potentials"}, "values": {"electron_mass_mₑ": 0.45, "electron_masses_by_direction_mₑ": {"in the ab plane": 0.43, "along c": 0.51}, "electron_density_of_states_mass_mₑ": 0.44, "effective_density_of_conduction_states_at_300_K_per_cm3": 7.3e+18, "conduction_bottom_at": "Γ", "distance_to_the_next_conduction_band_eV": 0.72, "hole_mass_mₑ": 0.75, "hole_masses_by_direction_mₑ": {"in the ab plane": 0.85, "along c": 0.61}, "hole_density_of_states_mass_mₑ": 1.2, "effective_density_of_valence_states_at_300_K_per_cm3": 3.1e+19, "valence_top_at": "near k = (0.33, 0.33, 0.33)", "distance_to_the_next_valence_band_eV": 0.82}, "ground_state": {"method": "r²SCAN", "program": "dft", "energy_above_hull_meV_per_atom": 0, "magnetic_order": "none"}, "run_times": {"this_property": ["r²SCAN single point with band energies, 2 runs (18 atoms, 48 k-points): 4 s (bands at 1 k-point) and 9 s (bands at 35 k-points) on 4 vCPUs (AMD EPYC).", "r²SCAN single point with band energies, 4 runs (18 atoms, 48 k-points): from 10 s (bands at 320 k-points) to 18 s (bands at 203 k-points) on 16 vCPUs, summing to 59 s.", "BoltzTraP2, band interpolation and Boltzmann transport (18 atoms, 3 bands, 412 irreducible k-points): 3 s on 4 vCPUs (Intel Xeon).", "Together these used 17 vCPU-minutes."]}}